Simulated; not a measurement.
{"formula": "YPd6Sn4", "space_group": "P-6m2", "property": "Bader charges", "method": {"name": "r²SCAN, with Bader's analysis of the density", "program": "our DFT code", "known_error": "In our tests on over 100 crystals, our DFT code's and VASP's mean charges of an element differed by 0.01 e in the median, and by about 0.3 e at most, in perchlorates, where our DFT code's match a calculation with all the electrons."}, "notes": ["Sites are numbered by element in the order of the structure's list, and are given only where an element's atoms differ by 0.05 e or more.", "A Bader charge is not an oxidation state: in a salt it's usually smaller, and in an alloy it also counts how the atoms share the space.", "Our own script averages the atoms' charges, and gives any maximum of the density on a bond between two like atoms of a non-metal or metalloid to those atoms.", "Electrons between the atoms, as in an electride, count as an atom's unless the density has a maximum there.", "The values leave out spin–orbit coupling."], "structure": {"cell": {"a": 7.672, "c": 4.113}, "sites": [["Y", "1a", 0, 0, 0], ["Pd", "3j", 0.5368, 0.4632, 0], ["Pd", "3k", 0.2014, 0.7986, 0.5], ["Sn", "1c", "1/3", "2/3", 0], ["Sn", "3k", 0.8101, 0.1899, 0.5]], "relaxed_in": "r²SCAN", "starting_structure": "a guess, made by putting other elements into a known structure and scaling its cell"}, "values": {"mean_charges_e": {"Y": 1.72, "Pd": -0.56, "Sn": 0.41}, "charges_of_unlike_sites_e": {"Pd1": -0.47, "Pd2": -0.64, "Sn1": 0.69, "Sn2": 0.31}, "mean_basin_volumes_Å3": {"Y": 17.2, "Pd": 19.4, "Sn": 19.0}}, "ground_state": {"method": "r²SCAN", "program": "our DFT code", "energy_above_hull_meV_per_atom": 45, "magnetic_order": "none"}, "run_times": {"this_property": ["Our DFT code, r²SCAN single point with Bader charges (11 atoms, 588 k-points): 71 s on 4 vCPUs (Intel Xeon)."]}}